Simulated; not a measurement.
{"formula": "Y3Ag2Ge4", "space_group": "C2/m", "property": "orbital make-up of the electronic states", "method": {"name": "r²SCAN, with Löwdin's projections of the states", "program": "our DFT code", "known_error": "In our tests on 61 crystals, our DFT code and VASP agreed within 0.05 eV on a centre and 1 point on a share nine times in ten, but another choice of orbitals often changes a share by 10 to 60% of itself, and typically moves a centre by 0.1 eV, or by 0.3 for an early metal's d and 0.7 for a metal's p."}, "notes": ["Our DFT code projects the states on free atoms' orbitals, made orthogonal by Löwdin's method, and our own script averages over energy, so counts and shares are approximate.", "A shell's centre is the mean energy of the middle 80% of its filled states, over all its element's atoms, and its marks are the means around their 10% and 90% points. Its count includes its share of the bonds, so a formally empty shell has one too.", "Energies are from the Fermi level, and states are counted down to −12 eV, or −17 for Y 4d, Ge 4s and Ge 4p. A shell may have gaps between its marks, so its centre is a mean and needn't be a level. Weight in a distant band can pull a mark far out, and the centre too.", "Densities of states are of both spins, and are converged to about 5%, except beside narrow peaks and in dips. Those at the Fermi level are averaged over about 0.1 eV, so beside a steep edge they take in its tail.", "The rest of the states lies in shells that aren't named, such as most elements' outer s, or in no orbital, as between the atoms. Most metals' empty p shells aren't projected on, so their neighbours' counts and shares take in part of that weight.", "The d shell of Y is wide enough to take in part of the neighbours' states, so its weight in the filled states and at the Fermi level can be too high."], "caution": "The crystal's structure or ground state is in some doubt; see the notes after the results.", "values": {"filled_shells": {"Y 4d": {"electrons_per_atom": 2.1, "centre_eV": -2.57, "lower_mark_eV": -7.9, "upper_mark_eV": -0.4}, "Ag 4d": {"electrons_per_atom": 9.7, "centre_eV": -5.86, "lower_mark_eV": -6.6, "upper_mark_eV": -4.7}, "Ge 4s": {"electrons_per_atom": 1.4, "centre_eV": -9.15, "lower_mark_eV": -11.2, "upper_mark_eV": -3.9}, "Ge 4p": {"electrons_per_atom": 3.1, "centre_eV": -3.16, "lower_mark_eV": -7.0, "upper_mark_eV": -0.9}}, "states_at_the_fermi_level_per_eV_per_atom": 0.31, "mean_states_per_eV_per_atom_in_ranges_from_the_fermi_level": {"−1.5 to 0 eV": 0.41, "−0.3 to 0 eV": 0.25, "0 to 0.3 eV": 0.32, "0 to 1.5 eV": 0.35}, "shares_at_the_fermi_level_percent": {"Y 4d": 67, "Ge 4p": 19, "Ag 4d": 3, "Ge 4s": 3, "the rest": 7}, "states_at_the_fermi_level_per_eV_per_atom_of_its_element": {"Y 4d": 0.63, "Ag 4d": 0.047, "Ge 4s": 0.022, "Ge 4p": 0.14}}, "structure": {"cell": {"a": 10.808, "b": 4.389, "c": 8.343, "beta": 105.19}, "sites": [["Y", "2a", 0, 0, 0], ["Y", "4i", 0.3399, 0, 0.3263], ["Ag", "4i", 0.3801, 0, 0.7137], ["Ge", "4i", 0.0611, 0, 0.393], ["Ge", "4i", 0.2884, 0, 0.9586]], "relaxed_in": "r²SCAN", "starting_structure": "a guess, made by putting other elements into a structure that a learned potential had relaxed, and scaling its cell"}, "ground_state": {"method": "r²SCAN", "program": "our DFT code", "energy_above_hull_meV_per_atom": 61, "magnetic_order": "none"}, "notes_on_the_results": {"notes": ["Within 1.5 eV of the Fermi level the density of states, per eV and atom and averaged over about 0.1 eV, is highest (0.61) at −0.85 eV. Within 1.5 eV of the Fermi level it is lowest (0.20) at +0.90 eV.", "The remaining notes are on the crystal's structure and ground state.", "Started from a learned potential's guess instead, DFT relaxes the crystal into another form, with space group C2/m and 20.96 Å³ per atom, which is 3 meV per atom lower."]}, "run_times": {"this_property": ["Our DFT code, r²SCAN single point with density of states (9 atoms, 405 k-points, 2,048-point k-mesh for the density of states): 2.0 min on 16 vCPUs (Intel Xeon)."]}}